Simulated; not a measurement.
{"subject": "Diffusion of F as an interstitial, or on a site beside an interstitial N atom, along the Σ3 (111)[1-10] symmetric tilt boundary of TiN (rock salt)", "series": ["Interstitials diffusing along the Σ3 (111)[1-10] symmetric tilt boundary of TiN (rock salt), in which the moving element changes", "Diffusion of F as an interstitial, or on a site beside an interstitial N atom, along grain boundaries of TiN (rock salt), in which the boundary changes"], "method": "Plane-wave PAW r²SCAN, at a cutoff of 570 eV, with no spin–orbit coupling, zero-point energy, tunnelling or entropy. The periodic cell has 180 sites and one defect, 9.0 Å from its images. Its size is fixed, as are the atoms at its second boundary, 12.3 Å away. The perfect crystal's cell has 128 sites, and meshes that are about as dense. A learned potential proposed the defect's forms and the hops between them, some of several atoms at once, within about 4.5 Å of the boundary. An optimiser of ours then relaxed on r²SCAN's forces the forms that might be lowest, and the forms and saddles of the lowest routes, aiming at 0.03 eV/Å, on 6 k-points and with a Gaussian smearing of 0.25 eV. Those runs had no spin. Hops in which atoms pass from site to site in a ring round the cell were left out. Each relaxed hop was traced from end to end, in steps that move no atom by more than about 1 Å, so a short one may have no points but its ends and its top. No frequencies were calculated. Each energy is a single point on 34 k-points, with a search for lower electronic states, extrapolated from a smearing of 0.15 eV. There the program solves a few k-points and interpolates to the rest, and the search's trials take a coarser mesh. The other methods are such single points on r²SCAN's deciding structures, on 34 k-points, scaled to their own volume of TiN: PBEsol (510 eV, lengths × 0.9931) and RPBE (510 eV, lengths × 1.01). Lengths, charges and moments are r²SCAN's. A route is a chain of hops that carries F on without end, at least partly along the named direction, and its migration barrier is its highest point over that defect's lowest form. A guest and its vacancy or extra atom travel together, within about half the cell's width, so routes on which they part are left out. Of the host's atoms only N was sent from site to site, so forms and routes with antisites weren't sought, though any that turned up count. They could raise or lower the barrier. Each migration barrier counts from the lowest state in its own cell, so where the boundary binds the mover it can have a higher one than the crystal and still carry more.", "known_errors": "In random cases without a gap, a second search, twice as hard and on another potential, changed the easiest direction's value by 0.03 eV on average (2% of the mean value), and by over 0.1 eV in 4 of 32, and the other direction's by 0.02 eV on average (1% of the mean value), and by over 0.1 eV in 3 of 32. In tests, mostly of metals' grain boundaries, a new search in a cell of about twice the area changed the easiest direction's value by 0.15 eV on average (8% of the mean value), and by over 0.1 eV in 7 of 12, and the other direction's by 0.13 eV on average (6% of the mean value), and by over 0.1 eV in 3 of 11. One ordered boundary or interface at 0 K isn't a real one, which is more disordered and has many routes.", "lab_check": "Too few measurements could be compared to pass or fail our migration barriers in conducting compounds. The mean error of r²SCAN was 1.56 eV for 3 loosely measured activation energies of guests in films of TiN (205% of their size, with all of ours too high). Such measurements disagree widely, and a film may have open gaps between its grains.", "clean_boundary": {"method": "r²SCAN", "crystal": "rock salt", "sigma": 3, "disorientation_deg": 60.0, "energy_J_m2": 0.437, "excess_volume_A": 0.09, "roomiest_hole_radius_A": 1.84, "roomiest_hole_radius_in_the_bulk_A": 1.83, "repeat_in_coincidence_cells": 1, "found_by": "A search of 1,149 trials on interatomic potentials, ranked by the learned PET-MAD, varied the grains' slide, the boundary's number of atoms and its repeat, at the crystal's composition. r²SCAN relaxed the lowest candidates, and this is the lowest of those that ended soundly, or the simplest that ties with it."}, "in_the_perfect_crystal": [{"defect": "F as an interstitial, or on a site beside an interstitial N atom", "searched": {"PET-MAD": {"starts": 48, "forms": 5, "paths": 99}, "r²SCAN": {"forms": 2, "paths": 5, "further_tops_looked_at": 5}}, "forms": [{"form": "A", "F": {"neighbours_A": {"Ti": [1.97, 1.97, 1.97, 1.98], "N": [2.12, 2.12, 2.12, 2.12]}, "next_atom_beyond_those_A": 3.51, "Voronoi_volume_A3": 7.4, "from_the_nearest_N_site_A": 1.83, "Bader_charge_e": -0.77}, "over_the_lowest_form_eV": {"r²SCAN": 0.0}}], "main_hops": [{"hop": 1, "between_forms": ["A", "A"], "atoms_that_move_A": [["F", 2.11]], "F_at_the_top": {"neighbours_A": {"Ti": [1.87, 1.87], "N": [1.95, 2.13]}, "next_atom_beyond_those_A": 2.39, "Voronoi_volume_A3": 8.6, "Bader_charge_e": -0.78}, "top_over_its_two_ends_eV": {"r²SCAN": [1.14, 1.14]}, "top_over_the_lowest_form_eV": {"r²SCAN": 1.14}}], "lowest_route_in_any_direction": {"hops_in_a_repeat": 2, "repeat_A": 3.0, "highest_hop": 1, "migration_barrier_eV": {"r²SCAN": 1.14, "PBEsol": 1.18, "RPBE": 0.94}}}], "at_the_boundary": [{"defect": "F as an interstitial, or on a site beside an interstitial N atom", "searched": {"PET-MAD": {"starts": 84, "forms": 17, "paths": 196}, "r²SCAN": {"forms": 2, "paths": 1}}, "forms": [{"form": "A", "F": {"height_A": 0.0, "neighbours_A": {"Ti": [1.9, 1.9, 1.9]}, "next_atom_beyond_those_A": 2.28, "Voronoi_volume_A3": 7.6, "from_the_nearest_N_site_A": 2.16, "Bader_charge_e": -0.76}, "over_the_lowest_form_eV": {"r²SCAN": 0.0}}, {"form": "B", "F": {"height_A": 1.51, "neighbours_A": {"Ti": [2.02, 2.02, 2.06], "N": [2.19]}, "next_atom_beyond_those_A": 2.52, "Voronoi_volume_A3": 10.4, "from_the_nearest_N_site_A": 0.59, "Bader_charge_e": -0.84}, "N_atom_farthest_off_a_site": {"height_A": 0.62, "neighbours_A": {"Ti": [1.87, 1.87, 1.91, 2.02], "F": [2.19], "N": [2.25, 2.25]}, "next_atom_beyond_those_A": 2.45, "Voronoi_volume_A3": 7.8, "from_the_nearest_N_site_A": 1.6}, "F_to_that_A": 2.19, "host_atoms_well_off_their_sites": 1, "over_the_lowest_form_eV": {"r²SCAN": 1.32}}], "main_hops": [{"hop": 1, "between_forms": ["A", "B"], "atoms_that_move_A": [["F", 2.15], ["N", 1.6]], "F_at_the_top": {"height_A": 0.73, "neighbours_A": {"Ti": [1.92, 1.98, 2.01, 2.41], "N": [2.2, 2.23, 2.33, 2.46]}, "next_atom_beyond_those_A": 2.85, "Voronoi_volume_A3": 9.5, "Bader_charge_e": -0.81}, "top_over_its_two_ends_eV": {"r²SCAN": [2.46, 1.14]}, "top_over_the_lowest_form_eV": {"r²SCAN": 2.46}}], "lowest_route_along_[1-10]": {"hops_in_a_repeat": 2, "repeat_A": {"[1-10]": 1.5, "[11-2]": 2.59}, "highest_hop": 1, "migration_barrier_eV": {"r²SCAN": 2.46, "PBEsol": 2.38, "RPBE": 2.03}}, "lowest_route_along_[11-2]": {"hops_in_a_repeat": 2, "repeat_A": {"[1-10]": 1.5, "[11-2]": 2.59}, "highest_hop": 1, "migration_barrier_eV": {"r²SCAN": 2.46, "PBEsol": 2.38, "RPBE": 2.03}}}], "result": {"in the perfect crystal": {"migration_barrier_eV": {"r²SCAN": 1.14, "PBEsol": 1.18, "RPBE": 0.94}}, "along [1-10]": {"migration_barrier_eV": {"r²SCAN": 2.46, "PBEsol": 2.38, "RPBE": 2.03}}, "along [11-2]": {"migration_barrier_eV": {"r²SCAN": 2.46, "PBEsol": 2.38, "RPBE": 2.03}}, "segregation_energy_eV_negative_if_bound": {"r²SCAN": -2.2, "PBEsol": -1.98, "RPBE": -1.89}, "easiest_top_over_the_lowest_state_in_the_perfect_crystal_eV": {"r²SCAN": 0.26, "PBEsol": 0.41, "RPBE": 0.14}, "easiest_direction_less_the_perfect_crystal_eV": {"r²SCAN": 1.32, "PBEsol": 1.2, "RPBE": 1.09}, "agreement": "The methods agree on the sign. In r²SCAN, PBEsol and RPBE the migration barrier is higher along the boundary. They span 0.23 eV, or 17% of the largest.", "with_the_segregation_energy_counted": {"about": "That difference plus the segregation energy is the change in the activation energy of the flux that this defect carries, while it's dilute and in equilibrium with the perfect crystal. A strongly bound one soon fills its sites, and then gains less. Another defect may carry more.", "easiest_direction_less_the_perfect_crystal_eV": {"r²SCAN": -0.88, "PBEsol": -0.77, "RPBE": -0.8}, "agreement": "The methods agree on the sign. In r²SCAN, PBEsol and RPBE that flux has a lower activation energy along the boundary. They span 0.11 eV, or 12% of the largest."}, "log10_rates": {"about": "The common logarithm of (kT/h) exp(−E/kT), per second, with that migration barrier as E. The prefactor is assumed, and entropies and correlation are left out, so it may be off by a few powers of ten. It's for a defect that is already there.", "at_100_C": {"easiest direction": {"r²SCAN": -20.3, "PBEsol": -19.3, "RPBE": -14.5, "spread": 5.8}, "perfect crystal": {"r²SCAN": -2.5, "PBEsol": -3.0, "RPBE": 0.2, "spread": 3.2}}, "at_400_C": {"easiest direction": {"r²SCAN": -5.3, "PBEsol": -4.7, "RPBE": -2.1, "spread": 3.2}, "perfect crystal": {"r²SCAN": 4.6, "PBEsol": 4.3, "RPBE": 6.1, "spread": 1.8}}}}, "structures": {"of": "F as an interstitial, or on a site beside an interstitial N atom, at the boundary, relaxed in r²SCAN", "cell_A": [[8.9778, 0.0, 0.0], [4.4889, 7.775, 0.0], [0.0, 0.0, 24.6156]], "boundary_at_z_A": 12.31, "symbols": "Ti Ti Ti Ti Ti Ti Ti Ti Ti N N N N N N N N N N N N N N N N N N Ti Ti Ti Ti Ti Ti Ti Ti Ti Ti Ti Ti Ti Ti Ti Ti Ti Ti Ti Ti Ti Ti Ti Ti Ti Ti Ti Ti Ti Ti Ti Ti Ti Ti Ti Ti Ti Ti Ti Ti Ti Ti Ti Ti Ti Ti Ti Ti Ti Ti Ti Ti Ti Ti Ti Ti Ti Ti Ti Ti Ti Ti Ti Ti Ti Ti Ti Ti Ti Ti Ti Ti Ti Ti Ti Ti Ti Ti Ti Ti Ti N N N N N N N N N N N N N N N N N N N N N N N N N N N N N N N N N N N N N N N N N N N N N N N N N N N N N N N N N N N N N N N N N N N N N N N N F", "lowest_form_A": [[3.74, 2.16, 0.0], [5.24, 4.75, 0.0], [6.73, 7.34, 0.0], [6.73, 2.16, 0.0], [8.23, 4.75, 0.0], [9.73, 7.34, 0.0], [9.73, 2.16, 0.0], [11.22, 4.75, 0.0], [12.72, 7.34, 0.0], [0.75, 0.43, 1.29], [0.75, 0.43, 23.32], [2.24, 3.02, 1.29], [2.24, 3.02, 23.32], [3.74, 5.62, 1.29], [3.74, 5.62, 23.32], [3.74, 0.43, 1.29], [3.74, 0.43, 23.32], [5.24, 3.02, 1.29], [5.24, 3.02, 23.32], [6.73, 5.62, 1.29], [6.73, 5.62, 23.32], [6.73, 0.43, 1.29], [6.73, 0.43, 23.32], [8.23, 3.02, 1.29], [8.23, 3.02, 23.32], [9.73, 5.62, 1.29], [9.73, 5.62, 23.32], [2.24, 1.3, 2.48], [0.75, 0.43, 4.93], [3.74, 2.16, 7.34], [2.27, 1.3, 9.79], [0.75, 0.6, 12.31], [2.26, 1.3, 14.83], [3.74, 2.16, 17.27], [0.75, 0.43, 19.68], [2.24, 1.3, 22.14], [3.74, 3.89, 2.48], [2.24, 3.02, 4.93], [5.24, 4.76, 7.35], [3.75, 3.87, 9.79], [2.25, 3.02, 12.31], [3.75, 3.87, 14.83], [5.24, 4.76, 17.27], [2.24, 3.02, 19.69], [3.74, 3.89, 22.14], [5.24, 6.48, 2.47], [3.74, 5.61, 4.93], [6.73, 7.34, 7.35], [5.24, 6.48, 9.78], [3.59, 5.53, 12.31], [5.24, 6.48, 14.84], [6.73, 7.34, 17.27], [3.74, 5.61, 19.68], [5.24, 6.48, 22.14], [5.24, 1.3, 2.48], [3.74, 0.43, 4.93], [6.73, 2.16, 7.34], [5.24, 1.29, 9.82], [3.74, 0.43, 12.31], [5.24, 1.29, 14.8], [6.73, 2.16, 17.27], [3.74, 0.43, 19.69], [5.24, 1.3, 22.14], [6.73, 3.89, 2.48], [5.24, 3.02, 4.93], [8.23, 4.75, 7.35], [6.73, 3.87, 9.79], [5.24, 3.02, 12.31], [6.72, 3.87, 14.83], [8.23, 4.75, 17.26], [5.24, 3.02, 19.69], [6.73, 3.89, 22.14], [8.23, 6.48, 2.48], [6.73, 5.61, 4.93], [9.73, 7.34, 7.34], [8.24, 6.49, 9.79], [6.88, 5.52, 12.31], [8.24, 6.49, 14.83], [9.73, 7.34, 17.27], [6.73, 5.61, 19.68], [8.23, 6.48, 22.14], [8.23, 1.3, 2.48], [6.73, 0.43, 4.93], [9.73, 2.16, 7.35], [8.21, 1.3, 9.79], [6.73, 0.43, 12.31], [8.21, 1.3, 14.83], [9.73, 2.16, 17.26], [6.73, 0.43, 19.69], [8.23, 1.3, 22.14], [9.73, 3.89, 2.48], [8.23, 3.02, 4.93], [11.22, 4.75, 7.35], [9.72, 3.89, 9.81], [8.22, 3.02, 12.31], [9.73, 3.89, 14.8], [11.22, 4.75, 17.26], [8.23, 3.02, 19.69], [9.73, 3.89, 22.14], [11.22, 6.48, 2.48], [9.73, 5.61, 4.93], [12.72, 7.34, 7.35], [11.21, 6.49, 9.79], [9.73, 5.62, 12.31], [11.21, 6.49, 14.83], [12.72, 7.34, 17.27], [9.73, 5.61, 19.69], [11.22, 6.48, 22.14], [3.74, 2.16, 3.69], [2.24, 1.3, 6.14], [0.75, 0.43, 8.59], [3.75, 2.15, 11.0], [3.75, 2.15, 13.62], [0.75, 0.43, 16.02], [2.24, 1.3, 18.48], [3.74, 2.16, 20.92], [5.24, 4.75, 3.69], [3.74, 3.89, 6.14], [2.24, 3.02, 8.58], [5.24, 4.66, 10.94], [5.24, 4.65, 13.68], [2.24, 3.02, 16.04], [3.74, 3.89, 18.48], [5.24, 4.75, 20.92], [6.73, 7.34, 3.69], [5.24, 6.48, 6.14], [3.74, 5.61, 8.59], [6.82, 7.39, 10.94], [6.82, 7.39, 13.68], [3.74, 5.61, 16.02], [5.24, 6.48, 18.48], [6.73, 7.34, 20.92], [6.73, 2.16, 3.69], [5.24, 1.3, 6.13], [3.75, 0.43, 8.58], [6.73, 2.15, 11.0], [6.73, 2.15, 13.62], [3.75, 0.43, 16.04], [5.24, 1.3, 18.48], [6.73, 2.16, 20.92], [8.23, 4.75, 3.7], [6.73, 3.89, 6.14], [5.24, 3.02, 8.58], [8.24, 4.74, 10.99], [8.24, 4.74, 13.62], [5.24, 3.02, 16.04], [6.73, 3.89, 18.48], [8.23, 4.75, 20.92], [9.73, 7.34, 3.69], [8.23, 6.48, 6.14], [6.73, 5.61, 8.59], [9.73, 7.35, 11.0], [9.73, 7.35, 13.62], [6.73, 5.61, 16.02], [8.23, 6.48, 18.48], [9.73, 7.34, 20.92], [9.73, 2.16, 3.69], [8.23, 1.3, 6.14], [6.73, 0.43, 8.58], [9.73, 2.17, 10.99], [9.73, 2.17, 13.62], [6.73, 0.43, 16.04], [8.23, 1.3, 18.48], [9.73, 2.16, 20.92], [11.22, 4.75, 3.7], [9.73, 3.89, 6.14], [8.23, 3.02, 8.58], [11.21, 4.74, 10.99], [11.21, 4.74, 13.62], [8.23, 3.02, 16.04], [9.73, 3.89, 18.48], [11.22, 4.75, 20.92], [12.72, 7.34, 3.69], [11.22, 6.48, 6.14], [9.73, 5.61, 8.58], [12.64, 7.39, 10.94], [12.64, 7.39, 13.68], [9.72, 5.61, 16.04], [11.22, 6.48, 18.48], [12.72, 7.34, 20.92], [5.24, 6.48, 12.31]], "top_of_the_easiest_route_A": [[3.74, 2.16, 0.0], [5.24, 4.75, 0.0], [6.73, 7.34, 0.0], [6.73, 2.16, 0.0], [8.23, 4.75, 0.0], [9.73, 7.34, 0.0], [9.73, 2.16, 0.0], [11.22, 4.75, 0.0], [12.72, 7.34, 0.0], [0.75, 0.43, 1.29], [0.75, 0.43, 23.32], [2.24, 3.02, 1.29], [2.24, 3.02, 23.32], [3.74, 5.62, 1.29], [3.74, 5.62, 23.32], [3.74, 0.43, 1.29], [3.74, 0.43, 23.32], [5.24, 3.02, 1.29], [5.24, 3.02, 23.32], [6.73, 5.62, 1.29], [6.73, 5.62, 23.32], [6.73, 0.43, 1.29], [6.73, 0.43, 23.32], [8.23, 3.02, 1.29], [8.23, 3.02, 23.32], [9.73, 5.62, 1.29], [9.73, 5.62, 23.32], [2.24, 1.29, 2.48], [0.74, 0.4, 4.93], [3.74, 2.12, 7.33], [2.23, 1.22, 9.82], [0.84, 0.64, 12.52], [2.27, 1.36, 14.85], [3.75, 2.2, 17.26], [0.75, 0.46, 19.69], [2.25, 1.3, 22.14], [3.74, 3.88, 2.47], [2.24, 3.0, 4.92], [5.22, 4.71, 7.33], [3.73, 3.8, 9.78], [2.26, 2.97, 12.31], [3.77, 3.94, 14.82], [5.24, 4.8, 17.26], [2.25, 3.05, 19.69], [3.74, 3.89, 22.14], [5.24, 6.47, 2.47], [3.73, 5.58, 4.93], [6.72, 7.31, 7.34], [5.33, 6.36, 9.69], [3.67, 5.36, 12.28], [5.23, 6.56, 14.82], [6.74, 7.38, 17.28], [3.74, 5.64, 19.69], [5.24, 6.49, 22.14], [5.24, 1.28, 2.48], [3.74, 0.4, 4.92], [6.73, 2.1, 7.35], [5.21, 1.24, 9.8], [3.72, 0.46, 12.3], [5.23, 1.37, 14.84], [6.73, 2.2, 17.27], [3.74, 0.46, 19.69], [5.24, 1.31, 22.14], [6.73, 3.88, 2.47], [5.24, 3.0, 4.92], [8.21, 4.69, 7.34], [6.72, 3.8, 9.81], [5.24, 3.0, 12.31], [6.73, 3.95, 14.83], [8.24, 4.79, 17.27], [5.24, 3.05, 19.7], [6.73, 3.9, 22.14], [8.23, 6.47, 2.48], [6.73, 5.59, 4.92], [9.73, 7.31, 7.33], [8.25, 6.43, 9.79], [6.77, 5.6, 12.29], [8.23, 6.55, 14.79], [9.73, 7.38, 17.27], [6.74, 5.64, 19.69], [8.23, 6.49, 22.14], [8.23, 1.29, 2.47], [6.73, 0.4, 4.93], [9.72, 2.09, 7.36], [8.2, 1.34, 9.74], [6.62, 0.55, 12.41], [8.22, 1.38, 14.88], [9.73, 2.21, 17.29], [6.74, 0.46, 19.69], [8.23, 1.3, 22.14], [9.72, 3.88, 2.48], [8.23, 3.0, 4.92], [11.22, 4.71, 7.34], [9.72, 3.8, 9.82], [8.21, 3.06, 12.32], [9.73, 3.95, 14.79], [11.23, 4.79, 17.27], [8.24, 3.06, 19.7], [9.73, 3.9, 22.14], [11.22, 6.47, 2.48], [9.72, 5.59, 4.92], [12.73, 7.3, 7.36], [11.16, 6.4, 9.76], [9.82, 5.69, 12.22], [11.25, 6.57, 14.86], [12.73, 7.38, 17.28], [9.73, 5.64, 19.68], [11.22, 6.49, 22.14], [3.74, 2.14, 3.69], [2.24, 1.26, 6.13], [0.74, 0.38, 8.61], [3.73, 2.12, 11.0], [3.75, 2.19, 13.64], [0.76, 0.49, 16.06], [2.25, 1.33, 18.48], [3.74, 2.18, 20.92], [5.23, 4.73, 3.69], [3.74, 3.85, 6.12], [2.24, 2.96, 8.57], [5.25, 4.62, 10.96], [5.26, 4.81, 13.61], [2.25, 3.08, 16.05], [3.74, 3.92, 18.48], [5.24, 4.77, 20.92], [6.73, 7.32, 3.69], [5.23, 6.45, 6.13], [3.73, 5.57, 8.59], [6.88, 7.32, 10.93], [6.74, 7.37, 13.62], [3.75, 5.66, 16.04], [5.24, 6.51, 18.49], [6.74, 7.36, 20.92], [6.73, 2.14, 3.69], [5.23, 1.26, 6.12], [3.73, 0.39, 8.56], [6.72, 2.11, 11.02], [6.74, 2.25, 13.66], [3.75, 0.47, 16.05], [5.24, 1.33, 18.49], [6.74, 2.18, 20.92], [8.23, 4.73, 3.69], [6.72, 3.84, 6.13], [5.23, 2.97, 8.57], [8.24, 4.73, 11.0], [8.24, 4.8, 13.6], [5.24, 3.07, 16.05], [6.74, 3.92, 18.48], [8.23, 4.77, 20.92], [9.72, 7.32, 3.69], [8.23, 6.44, 6.14], [6.74, 5.55, 8.55], [9.53, 7.4, 10.94], [9.72, 7.38, 13.62], [6.74, 5.67, 16.04], [8.24, 6.52, 18.48], [9.73, 7.36, 20.92], [9.72, 2.14, 3.69], [8.22, 1.26, 6.14], [6.72, 0.38, 8.6], [9.7, 2.09, 11.02], [9.72, 2.26, 13.67], [6.73, 0.49, 16.06], [8.23, 1.33, 18.49], [9.73, 2.18, 20.92], [11.22, 4.73, 3.69], [9.72, 3.85, 6.14], [8.22, 2.96, 8.57], [11.19, 4.53, 10.95], [11.22, 4.77, 13.62], [8.24, 3.1, 16.06], [9.73, 3.92, 18.48], [11.22, 4.77, 20.92], [12.72, 7.32, 3.69], [11.22, 6.44, 6.14], [9.72, 5.55, 8.56], [11.6, 6.74, 11.56], [12.75, 7.49, 13.71], [9.73, 5.67, 16.03], [11.22, 6.51, 18.48], [12.72, 7.36, 20.93], [4.81, 6.82, 11.58]]}, "run_times": ["search for forms and paths on the learned potential PET-MAD (181 atoms): 2,659 s on 16 vCPUs (AMD EPYC).", "force constants on the learned potential PET-MAD, from which DFT's optimiser starts, 3 runs (181 atoms): 47 to 60 s each on 8 vCPUs (Intel Xeon).", "r²SCAN relaxations of forms, paths and saddles in the DFT code, 3 runs (181 atoms): 16 to 29 s each on one H100.", "search for forms and paths on the learned potential PET-MAD, 14 runs (129 to 181 atoms): 2 to 3,453 s each on 8 vCPUs (AMD EPYC, Intel Xeon).", "r²SCAN single point, with a search for lower electronic states, in the DFT code, 7 runs (128 to 181 atoms): 30 to 55 s each on one H100.", "PBEsol stresses of the perfect crystal, for its lattice, in the DFT code (2 atoms): 5 s on 16 vCPUs (AMD EPYC).", "PBEsol single point, with a search for lower electronic states, in the DFT code, 4 runs (129 to 181 atoms): 21 to 27 s each on one H100.", "RPBE stresses of the perfect crystal, for its lattice, in the DFT code (2 atoms): 5 s on 16 vCPUs (AMD EPYC).", "RPBE single point, with a search for lower electronic states, in the DFT code, 4 runs (129 to 181 atoms): 20 to 27 s each on one H100.", "PBEsol single point, with a search for lower electronic states, in the DFT code, 2 runs (128 to 180 atoms): 163 to 419 s each on 16 vCPUs (AMD EPYC).", "RPBE single point, with a search for lower electronic states, in the DFT code, 2 runs (128 to 180 atoms): 169 to 379 s each on 16 vCPUs (AMD EPYC).", "r²SCAN relaxations of forms, paths and saddles in the DFT code, 11 runs (129 atoms): 244 to 1,804 s each on 8 vCPUs (AMD EPYC 9755)."]}